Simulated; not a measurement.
{"title": "Diffusion of Ga through MoP, as an interstitial", "series": ["Ga in conducting borides, oxides and phosphides, between the sites", "Guests in MoP, between the sites"], "method": "Plane-wave PAW DFT in our DFT code, in a neutral periodic cell of the ideal crystal, of fixed size, at 0 K, with no zero-point energy or spin–orbit coupling. The learned potential PET-OMat-S 1.0 proposed starting structures, and gives none of the values. r²SCAN relaxed them with quicker settings: a 2×2×2 k-mesh, a smearing of 0.2 eV, coarser grids, larger cores for a host's late metals, and plane waves that fade out around 390 eV. r²SCAN's energies are single points at those structures, on a 5×5×5 mesh (interpolated from a coarser one) with that cutoff at 450 eV and a search for lower electronic and magnetic states, and are extrapolated from a smearing of 0.1 eV to none. PBEsol, RPBE and optB86b-vdW gave single points on the coarse mesh, with spin only where r²SCAN has moments and with those structures stretched to each one's own lattice, and take r²SCAN's correction for the mesh.", "search": "The potential found 10 forms and tried 43 paths between them. r²SCAN then made 14 relaxations, screened the saddles that could matter by single points, and made 3 climbing-image elastic bands, from bent starts. No saddle's vibrations were calculated. The search lets the guest push out a host atom that stays near, but adds no other defect to the ideal crystal. This is diffusion through the perfect lattice, while in a real film grain boundaries are often much faster.", "definitions": "The migration barrier is the highest saddle of the lowest path found on which the guest can travel without end, over the defect's lowest form. The highest saddle over the guest's own element is the solution energy plus the barrier. The guest comes from orthorhombic (α) Ga. A relaxation volume is by how much the defect would swell the crystal at a fixed shape (which the bulk modulus also assumes), and directions are on the conventional cell's three axes.", "known_errors": "Interstitials' barriers in compounds haven't been checked against measurements. In tests, a final mesh 1.6 times as dense moved 9 barriers by 0.01 eV on average (0.4% of their size, and 0.03 eV at most), and 21 vacancies' formation energies by 0.03 eV on average (1.4% of their size, and 0.13 eV at most). Cells of twice the size moved 14 barriers by 0.09 eV on average (3.0% of their size, and 0.39 eV at most), and 12 vacancies' formation energies by 0.07 eV on average (2.3% of their size, and 0.29 eV at most). VASP in our DFT code's place moved 7 barriers by 0.01 eV on average (0.3% of their size, and 0.02 eV at most), and 4 vacancies' formation energies by 0.01 eV on average (0.3% of their size, and 0.02 eV at most). The search can miss a lower path or form. Of 53 routes that a test searched again, twice as hard and with other potentials, 4 ended with a saddle or a resting form over 0.1 eV lower, and 2 with one that much higher, by up to 23% of the barrier. ", "host": {"name": "MoP", "structure": "WC type", "space_group": "P-6m2 (187)", "r²SCAN lattice constants, Å": [3.236, 3.236, 3.181], "r²SCAN bulk modulus, GPa": 233, "supercell": "128 sites, at least 12.73 Å from their images", "formation energy, eV per atom": {"r²SCAN": -0.71, "PBEsol": -0.76, "RPBE": -0.63, "optB86b-vdW": -0.69}, "r²SCAN mean Bader charges, e": {"Mo": 0.81, "P": -0.81}, "r²SCAN chemical potentials, in eV from the pure elements'": {"Mo-rich": {"Mo": 0.0, "P": -1.41}, "P-rich": {"Mo": -1.41, "P": 0.0}}}, "values": {"migration barrier, eV": {"r²SCAN": 0.93, "PBEsol": 0.81, "RPBE": 0.76, "optB86b-vdW": 0.85}, "solution energy, eV": {"r²SCAN": 5.43, "PBEsol": 5.49, "RPBE": 5.5, "optB86b-vdW": 5.49}, "highest saddle over the guest's own element, eV": {"r²SCAN": 6.36, "PBEsol": 6.3, "RPBE": 6.26, "optB86b-vdW": 6.34}, "directions": "That barrier is for travel within the (0 0 1) plane or any equivalent.", "migration barrier in all three dimensions, eV": {"r²SCAN": 1.08, "PBEsol": 1.0, "RPBE": 0.86, "optB86b-vdW": 0.91}, "agreement": "r²SCAN, PBEsol, RPBE and optB86b-vdW put the migration barrier from 0.76 to 0.93 eV, a spread of 18% of r²SCAN's value."}, "rates": {"about": "Each is log₁₀ of a rate in s⁻¹, as ν exp(−E/kT) with that functional's energy. ν is 3.8 THz, the frequency in a sine-shaped well of the limiting hop's r²SCAN height, length and mass. That leaves out the entropy and the number of equivalent hops, which can add two or more decades, and an error of 0.1 eV is 0.75 decades at 400 °C.", "one interstitial's passages over the highest saddle": {"100 °C": {"r²SCAN": -0.0, "PBEsol": 1.7, "RPBE": 2.3, "optB86b-vdW": 1.1}, "400 °C": {"r²SCAN": 5.6, "PBEsol": 6.5, "RPBE": 6.9, "optB86b-vdW": 6.2}, "800 °C": {"r²SCAN": 8.2, "PBEsol": 8.8, "RPBE": 9.0, "optB86b-vdW": 8.6}}}, "the lowest form, in r²SCAN": {"form": "The guest lies off the sites, 1.87 Å from the nearest.", "guest's nearest atoms' distances, Å": {"P": [2.16, 2.16, 2.16], "Mo": [2.52, 2.52, 2.52, 2.52, 2.52, 2.53]}, "guest's Bader charge, e": 0.16, "guest's Bader volume, Å³": 10.2, "guest's moment, μB": 0.0, "relaxation volume, Å³": 16.7, "atoms around the guest (x y z from it, Å)": "P 1.87 1.09 0.00; P -0.01 -2.16 0.00; P -1.87 1.08 0.00; Mo 1.68 -0.97 -1.61; Mo 0.00 1.95 -1.61; Mo -1.69 -0.97 -1.61; Mo 1.69 -0.97 1.61; Mo 0.00 1.95 1.61; Mo -1.69 -0.97 1.61"}, "the highest saddle, in r²SCAN": {"on a hop in which": "the guest moves 1.72 Å and an atom of P moves 1.72 Å", "guest's nearest atoms' distances, Å": {"P": [2.27, 2.32, 2.35], "Mo": [2.44, 2.44, 2.5, 2.5, 2.77, 2.77]}, "guest's Bader charge, e": 0.15, "guest's Bader volume, Å³": 11.4, "guest's moment, μB": 0.0, "relaxation volume, Å³": 17.3, "atoms around the guest (x y z from it, Å)": "P 2.12 0.82 0.00; P 0.37 -2.29 0.00; P -2.35 0.11 0.00; Mo 0.42 1.74 1.66; Mo 0.42 1.73 -1.66; Mo -1.36 -1.33 -1.63; Mo -1.36 -1.33 1.63; Mo 1.95 -1.15 1.59; Mo 1.95 -1.15 -1.59; P -1.27 0.72 3.15; P -1.27 0.72 -3.15"}, "path": {"about": "Energies here are r²SCAN's with the quicker settings, over form A, which is the lowest with the final ones. These hops can be repeated without end, and each round advances the guest by 2.8 Å along [1 -1 0] on average.", "forms": {"A": {"energy, eV": 0.0, "form": "The guest lies off the sites, 1.87 Å from the nearest."}, "B": {"energy, eV": 0.64, "form": "The guest is on a site of P, 0.34 Å from its centre. An atom of P (2.2 Å from the guest) lies off the sites, 2.17 Å from an atom of P."}}, "hops": [{"from": "A", "to": "B", "in which": "the guest moves 1.72 Å and an atom of P moves 1.72 Å", "top, eV": 0.91}, {"from": "B", "to": "A", "in which": "the guest moves 1.72 Å and an atom of P moves 1.72 Å", "top, eV": 0.91}]}, "run_times": ["r²SCAN relaxation of the perfect supercell, in our DFT code (128 atoms): 72 s on 16 vCPUs (AMD EPYC).", "r²SCAN single points at the full cutoff, on the fine mesh with a search for lower electronic states, and on the coarse mesh, in our DFT code (128 atoms): 1,116 s on 16 vCPUs (Intel Xeon).", "single points in PBEsol, RPBE, optB86b-vdW, in our DFT code (128 atoms): 131 s on 8 vCPUs (AMD EPYC).", "relaxations of a reference crystal or molecule in each functional, in our DFT code, 8 runs (1 to 8 atoms): 5 to 183 s each on 8 vCPUs (AMD EPYC).", "a search for forms and paths with the learned potential PET-OMat-S 1.0, which only proposes structures (129 atoms): 559 s on 8 vCPUs (Intel Xeon).", "a stretch of the search for the lowest path, which is many r²SCAN relaxations and elastic bands, in our DFT code (129 atoms): 115 s on one H100.", "r²SCAN single points at the full cutoff, on the fine mesh with a search for lower electronic states, and on the coarse mesh, in our DFT code, 3 runs (129 atoms): 35 to 39 s each on one H100.", "single points in PBEsol, RPBE, optB86b-vdW, in our DFT code (129 atoms): 19 s on one H100."]}